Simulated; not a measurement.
{"material": "C2/c CaAl₄O₇(100) on I-42d AgAlSe₂(110)", "family": "junctions of semiconductors and insulators", "design": {"substrate": "AgAlSe2", "film": "CaAl4O7", "fit": 1}, "method": "One abrupt interface between two stoichiometric slabs in vacuum, at 0 K, with the film strained to the substrate. Indices are on the axes of each space group's standard setting. Each crystal was relaxed beforehand in r²SCAN+rVV10 in VASP. The learned potential PET-MAD ranked its faces and endings, and with D3 chose the arrangement, and but for magnetic metals and some other magnets set the film's thinning and inner displacements and each slab's far face, which DFT holds as they are. r²SCAN+rVV10 in our DFT code (PAW, 480 eV, dipole correction) relaxed up to 6 Å on each side of the interface, and the same atoms of each slab alone, for up to three pairs of endings. The values are those of the pair with the highest work of separation less the cost of its two cuts, which is the potential's less what the bare slabs gain in DFT. Band edges are those of the unstrained bulk crystals in HSE06, plus any spin–orbit shift from r²SCAN in VASP, lined up by the atoms' potentials in each slab's middle, and followed to the interface along any field there.", "check_against_measurements": {"summary": "The valence offsets were compared with published measurements on 103 pairs, whatever face was measured, and the conduction offsets on 40, many of them derived from measured gaps. They were 0.91 and 0.93 eV off (root mean square). Half of the valence offsets were within 0.38 eV, but 19 missed by over 1 eV, and the worst by 3.9 eV. Sorted afterwards, those with a face that is said to be made neutral by a partly filled plane, or with a warning of a field, did no better than predicting no change, and those with a gap of over 6 eV were about 1.2 eV off. The work and the dipole are unchecked. About a fifth of the library was added after this comparison: most of its magnets, ordered alloys and semimetals, every crystal of over 24 atoms, and those with Pr, Nd or a noble gas.", "properties": {"valence offset": {"bar": "missed, with a mean error in a change of 0.92 eV, against a bar of 0.35 and 1.76 for predicting no change", "least_change_taken_as_resolved": "0.95 eV"}, "conduction offset": {"bar": "missed, with a mean error in a change of 0.70 eV, against a bar of 0.35 and 1.42 for predicting no change", "least_change_taken_as_resolved": "0.95 eV"}}}, "known_limit": "Our DFT code often warns that a k-mesh, which is shifted off Γ, lacks the crystal's symmetry. For 107 bulk crystals with that warning, the HSE06 gaps were within 0.1 eV of VASP's. Its effect on the slabs is untested.", "warnings": ["Nothing tests how far the two crystals would react in time, or whether this interface could be grown. Other faces, endings or oxygen contents can give very different values."], "caution": "Some of these results are doubtful; see the notes after them.", "substrate": {"formula": "AgAlSe2", "space_group": "I-42d", "lattice_lengths_A": [5.976, 5.976, 10.875], "face": "(110)", "cells_in_the_ending": 1, "outer_planes_before_relaxing": "AgAlSe, Se at 0.3 Å, AgAlSe at 2.2 Å, Se at 2.4 Å", "on_the_relaxed_bare_face": "each element's outermost atom lies at a depth of 0.0 Å for Se, 1.1 Å for Ag and 1.2 Å for Al", "hse06_gap_eV": 2.31, "r2scan_rvv10_gap_without_spin_orbit_coupling_eV": 1.78, "spin_orbit_coupling_included": true, "bare_ionisation_energy_eV": 6.36, "bare_electron_affinity_eV": 4.05}, "film": {"formula": "CaAl4O7", "space_group": "C2/c", "lattice_lengths_A": [12.825, 8.862, 5.441], "face": "(100)", "cells_in_the_ending": 1, "outer_planes_before_relaxing": "CaO, Al₂O₄ at 1.4 Å, Al₂ at 2.0 Å, O₂ at 2.4 Å (the cut goes through a plane of Ca₂O₂, and leaves it partly filled, with CaO)", "on_the_relaxed_bare_face": "each element's outermost atom lies at a depth of 0.0 Å for O, 0.3 Å for Ca and 1.1 Å for Al", "note": "The lattice lengths are the unstrained crystal's, and the bare levels the strained film's.", "hse06_gap_eV": 5.88, "r2scan_rvv10_gap_without_spin_orbit_coupling_eV": 4.73, "spin_orbit_coupling_included": false, "bare_ionisation_energy_eV": 6.62, "bare_electron_affinity_eV": 0.74}, "fit": "2 cells of CaAl₄O₇(100) on 2 of AgAlSe₂(110), with [010] along [1-10], in 91.9 Å² and 216 atoms; the film is strained by −0.1% and −4.6% in the plane and +2.1% along its normal", "values": {"valence_offset_eV": -1.57, "conduction_offset_eV": 1.99, "work_of_separation_J_per_m2": 1.05, "shortest_distance_across_A": 1.75, "interface_dipole_eV": -1.32, "alignment": "straddling (type I), with the lower conduction edge in AgAlSe₂ and the higher valence edge in AgAlSe₂"}, "standard_errors": {}, "definitions": {"valence_offset_eV": "The film's valence edge less the substrate's.", "conduction_offset_eV": "The film's conduction edge less the substrate's.", "work_of_separation_J_per_m2": "The energy to part the interface into two relaxed slabs, with the film still strained.", "shortest_distance_across_A": "The shortest distance between an atom of the substrate and one of the film.", "interface_dipole_eV": "How far joining raises the film's levels against the substrate's, from where a common vacuum level puts them."}, "search": ["the learned potential PET-MAD, with D3's dispersion, relaxed 32 placings, and has a work of separation of 1.07 J/m² for this one", "AgAlSe₂ ends, before relaxing and in one cell of its face, in AgAlSe, Se at 0.3 Å, AgAlSe at 2.2 Å, Se at 2.4 Å", "CaAl₄O₇ ends, before relaxing and in one cell of its face, in CaO, Al₂O₄ at 1.4 Å, Al₂ at 2.0 Å, O₂ at 2.4 Å (the cut goes through a plane of Ca₂O₂, and leaves it partly filled, with CaO)"], "other_endings": [], "bonding": "shortest distance across 1.75 Å (O–Al, the film's atom first); contacts within 1.17 times their covalent radii and 0.7 Å of both atoms' shortest: O–Al 2.2 per nm² at 1.75–1.79 Å, O–Ag 1.1 per nm² at 2.41 Å, Al–Se 1.1 per nm² at 2.46 Å, Ca–Se 4.4 per nm² at 2.98–3.43 Å, Ca–Ag 1.1 per nm² at 3.48 Å", "structure": {"cell_A": [[5.186, 6.673, 0.0], [-8.587, 6.673, 0.0], [0.0, 0.0, 50.4]], "symbols": "Se Ag Al Se Se Ag Al Se Se Ag Al Se Se Ag Al Se Se Ag Al Se Se Ag Al Se Se Ag Al Se Se Ag Al Se Se Ag Al Se Se Ag Al Se Se Ag Al Se Se Ag Al Se Se Ag Al Se Se Ag Al Se Se Ag Al Se Se Ag Al Se Se Ag Al Se Se Ag Al Se Ca O O O O O Al Al Al Al O O O O Al Al Al Al O O O O Ca Ca O O O O O O Al Al Al Al O O O O Al Al Al Al O O O O Ca Ca O O O O O O Al Al Al Al O O O O Al Al Al Al O O O O Ca O Ca O O O O O Al Al Al Al O O O O Al Al Al Al O O O O Ca Ca O O O O O O Al Al Al Al O O O O Al Al Al Al O O O O Ca Ca O O O O O O Al Al Al Al O O O O Al Al Al Al O O O O Ca O", "substrate_atoms": 72, "positions_from_the_learned_potential_A": [[0.32, 2.67, 6.75], [-0.28, 0.43, 7.86], [2.09, 3.53, 7.9], [2.6, 5.79, 7.43], [-4.91, 9.13, 9.29], [-0.52, 3.2, 9.16], [-5.17, 6.74, 9.41], [-0.51, 5.88, 9.64], [2.89, 5.98, 11.38], [2.58, 3.35, 11.54], [5.17, 6.67, 11.54], [0.11, 2.38, 11.65], [-0.72, 5.72, 13.49], [-5.14, 6.67, 13.64], [-0.85, 3.34, 13.64], [-4.83, 9.3, 13.8], [0.32, 2.62, 15.6], [0.0, 0.0, 15.76], [2.59, 3.34, 15.76], [2.72, 5.72, 15.91], [-5.02, 9.05, 17.71], [-0.85, 3.34, 17.87], [-5.14, 6.67, 17.87], [-0.53, 5.96, 18.02], [2.97, 5.83, 19.75], [-5.87, 9.85, 20.12], [-3.4, 13.34, 19.96], [0.2, 2.36, 20.04], [-0.74, 5.72, 21.98], [-5.01, 6.94, 22.08], [-0.77, 3.33, 21.98], [-4.99, 9.52, 22.59], [0.35, 2.62, 23.97], [4.42, 6.75, 23.38], [2.46, 3.73, 24.61], [2.31, 6.09, 24.62], [-1.38, 9.34, 6.75], [-1.98, 7.11, 7.86], [0.39, 10.2, 7.9], [-4.29, 5.79, 7.43], [1.98, 9.13, 9.29], [-2.22, 9.88, 9.16], [1.72, 6.74, 9.41], [-7.4, 5.88, 9.64], [-4.0, 5.98, 11.38], [-4.3, 3.35, 11.54], [-1.71, 6.67, 11.54], [-1.59, 9.06, 11.65], [-2.42, 12.39, 13.49], [1.74, 6.67, 13.64], [-2.55, 10.01, 13.64], [-3.13, 2.62, 13.8], [-1.38, 9.3, 15.6], [-1.7, 6.67, 15.76], [-4.29, 3.34, 15.76], [-4.16, 5.72, 15.91], [1.87, 9.05, 17.71], [-2.55, 10.01, 17.87], [1.74, 6.67, 17.87], [-7.42, 5.96, 18.02], [-3.99, 5.96, 19.84], [0.8, 10.01, 19.97], [-1.71, 6.68, 20.0], [-1.68, 9.08, 20.18], [-2.34, 12.43, 21.91], [1.76, 6.54, 21.96], [-2.7, 10.05, 22.15], [-3.02, 2.46, 22.06], [-1.63, 9.11, 24.01], [-2.01, 6.54, 24.29], [0.61, 9.67, 23.85], [-4.31, 5.34, 24.03], [-5.16, 4.78, 43.34], [-4.51, 6.97, 43.65], [0.46, 9.49, 42.47], [-2.01, 10.47, 42.74], [-6.24, 6.1, 41.92], [-1.56, 7.58, 42.73], [-5.62, 7.64, 42.36], [-3.12, 7.01, 42.54], [-2.53, 11.88, 41.88], [-1.2, 9.1, 42.05], [1.5, 1.98, 41.87], [-4.14, 8.02, 41.44], [-2.93, 11.63, 40.17], [-1.33, 9.25, 40.22], [1.27, 1.68, 39.99], [-4.23, 7.86, 39.71], [0.21, 9.34, 39.3], [-2.48, 10.22, 39.24], [-4.48, 4.3, 39.41], [-3.87, 9.31, 38.91], [-5.91, 7.57, 39.31], [-3.14, 6.59, 39.25], [-5.63, 10.02, 37.76], [-5.44, 5.84, 37.76], [-4.18, 11.87, 37.76], [-1.7, 10.64, 37.76], [-5.19, 8.28, 36.28], [-3.65, 5.84, 36.28], [-2.3, 8.15, 36.26], [-7.1, 6.41, 36.26], [-1.8, 9.78, 36.25], [-3.37, 12.19, 36.25], [-3.77, 7.48, 35.67], [-6.81, 7.99, 35.67], [-3.06, 10.69, 35.35], [-0.27, 9.85, 35.35], [-3.98, 7.37, 33.9], [-6.77, 8.21, 33.9], [-3.26, 10.58, 33.57], [-0.22, 10.07, 33.57], [-5.24, 8.29, 32.99], [-3.66, 5.87, 32.99], [-4.73, 9.91, 32.98], [-5.12, 4.98, 32.99], [-1.84, 9.77, 32.97], [-3.38, 12.22, 32.96], [-6.78, 5.55, 31.49], [-1.4, 8.05, 31.49], [-5.32, 7.41, 31.49], [-2.84, 6.18, 31.49], [-1.16, 10.53, 30.01], [-3.89, 11.43, 30.11], [-7.72, 7.01, 29.87], [-3.08, 8.67, 30.2], [1.41, 1.96, 29.97], [-4.47, 7.73, 30.01], [0.23, 9.72, 29.32], [-2.81, 10.21, 29.53], [-4.06, 6.32, 29.07], [-5.62, 8.77, 29.06], [-0.27, 9.49, 27.58], [-2.96, 10.22, 27.78], [-4.26, 6.07, 27.31], [-5.6, 8.75, 27.27], [-1.48, 10.62, 26.82], [-3.96, 11.21, 26.71], [-5.84, 5.4, 27.11], [-5.35, 10.22, 26.22], [-2.88, 5.1, 26.93], [-4.56, 7.61, 26.54], [-6.6, 6.66, 25.39], [-2.66, 11.46, 25.63], [-0.86, 1.44, 43.34], [-0.22, 3.63, 43.65], [4.76, 6.15, 42.47], [2.28, 7.14, 42.74], [-1.95, 2.77, 41.92], [2.73, 4.24, 42.73], [-1.33, 4.3, 42.36], [1.17, 3.67, 42.54], [1.77, 8.54, 41.88], [3.1, 5.76, 42.05], [-2.8, 5.31, 41.87], [0.15, 4.68, 41.44], [1.36, 8.29, 40.17], [2.96, 5.91, 40.22], [-3.02, 5.01, 39.99], [0.07, 4.52, 39.71], [4.5, 6.0, 39.3], [1.81, 6.88, 39.24], [-0.18, 0.96, 39.41], [0.42, 5.98, 38.91], [-1.61, 4.23, 39.31], [1.15, 3.26, 39.25], [-1.34, 6.68, 37.76], [-1.15, 2.5, 37.76], [0.11, 8.53, 37.76], [2.6, 7.31, 37.76], [-0.9, 4.95, 36.28], [0.65, 2.5, 36.28], [1.99, 4.81, 36.26], [-2.81, 3.07, 36.26], [2.5, 6.44, 36.25], [0.92, 8.85, 36.25], [0.52, 4.14, 35.67], [-2.52, 4.66, 35.67], [1.24, 7.35, 35.35], [4.03, 6.51, 35.35], [0.31, 4.04, 33.9], [-2.47, 4.88, 33.9], [1.03, 7.25, 33.57], [4.07, 6.73, 33.57], [-0.95, 4.95, 32.99], [0.63, 2.54, 32.99], [-0.43, 6.57, 32.98], [-0.82, 1.64, 32.99], [2.45, 6.44, 32.97], [0.91, 8.89, 32.96], [-2.48, 2.21, 31.49], [2.89, 4.71, 31.49], [-1.03, 4.07, 31.49], [1.46, 2.84, 31.49], [3.16, 7.22, 29.93], [0.38, 8.09, 30.01], [-3.45, 3.7, 29.87], [1.29, 5.31, 29.98], [-2.88, 5.32, 29.96], [-0.16, 4.39, 30.0], [4.55, 6.33, 29.38], [1.5, 6.92, 29.4], [0.16, 2.9, 29.09], [-1.29, 5.48, 29.14], [4.1, 5.94, 27.63], [1.48, 7.18, 27.62], [-0.0, 2.7, 27.32], [-1.26, 5.59, 27.34], [3.02, 7.05, 26.78], [0.31, 8.12, 26.62], [-1.43, 1.89, 26.75], [-0.98, 7.02, 26.4], [-7.23, 8.42, 26.79], [-0.26, 4.3, 26.72], [-2.15, 3.58, 25.47], [1.19, 8.88, 25.3]], "relaxed_positions_A": [[0.32, 2.67, 6.75], [-0.28, 0.43, 7.86], [2.09, 3.53, 7.9], [2.6, 5.79, 7.43], [-4.91, 9.13, 9.29], [-0.52, 3.2, 9.16], [-5.17, 6.74, 9.41], [-0.51, 5.88, 9.64], [2.89, 5.98, 11.38], [2.58, 3.35, 11.54], [5.17, 6.67, 11.54], [0.11, 2.38, 11.65], [-0.72, 5.72, 13.49], [-5.14, 6.67, 13.64], [-0.85, 3.34, 13.64], [-4.83, 9.3, 13.8], [0.32, 2.62, 15.6], [0.0, 0.0, 15.76], [2.59, 3.34, 15.76], [2.72, 5.72, 15.91], [-5.02, 9.05, 17.71], [-0.85, 3.34, 17.87], [-5.14, 6.67, 17.87], [-0.53, 5.96, 18.02], [2.97, 5.82, 19.74], [-5.87, 9.83, 20.13], [-3.39, 13.34, 19.96], [0.2, 2.36, 20.04], [-0.74, 5.72, 21.99], [-5.0, 6.96, 22.05], [-0.76, 3.34, 21.97], [-4.99, 9.53, 22.61], [0.34, 2.61, 23.97], [4.38, 6.76, 23.35], [2.44, 3.74, 24.62], [2.3, 6.1, 24.64], [-1.38, 9.34, 6.75], [-1.98, 7.11, 7.86], [0.39, 10.2, 7.9], [-4.29, 5.79, 7.43], [1.98, 9.13, 9.29], [-2.22, 9.88, 9.16], [1.72, 6.74, 9.41], [-7.4, 5.88, 9.64], [-4.0, 5.98, 11.38], [-4.3, 3.35, 11.54], [-1.71, 6.67, 11.54], [-1.59, 9.06, 11.65], [-2.42, 12.39, 13.49], [1.74, 6.67, 13.64], [-2.55, 10.01, 13.64], [-3.13, 2.62, 13.8], [-1.38, 9.3, 15.6], [-1.7, 6.67, 15.76], [-4.29, 3.34, 15.76], [-4.16, 5.72, 15.91], [1.87, 9.05, 17.71], [-2.55, 10.01, 17.87], [1.74, 6.67, 17.87], [-7.42, 5.96, 18.02], [-3.99, 5.96, 19.83], [0.79, 10.01, 19.97], [-1.7, 6.68, 20.0], [-1.69, 9.08, 20.2], [-2.34, 12.44, 21.92], [1.75, 6.52, 21.94], [-2.7, 10.06, 22.17], [-3.01, 2.45, 22.06], [-1.63, 9.12, 24.03], [-2.06, 6.57, 24.31], [0.62, 9.66, 23.85], [-4.32, 5.34, 24.01], [-5.15, 4.77, 43.34], [-4.51, 6.96, 43.65], [0.46, 9.49, 42.48], [-2.01, 10.47, 42.75], [-6.24, 6.1, 41.93], [-1.56, 7.58, 42.73], [-5.62, 7.64, 42.36], [-3.12, 7.0, 42.54], [-2.53, 11.87, 41.88], [-1.2, 9.1, 42.06], [1.5, 1.98, 41.88], [-4.14, 8.01, 41.45], [-2.93, 11.62, 40.18], [-1.33, 9.25, 40.23], [1.27, 1.68, 39.99], [-4.22, 7.86, 39.72], [0.21, 9.33, 39.31], [-2.48, 10.22, 39.25], [-4.48, 4.3, 39.42], [-3.87, 9.31, 38.91], [-5.9, 7.57, 39.31], [-3.14, 6.59, 39.25], [-5.63, 10.01, 37.76], [-5.44, 5.83, 37.76], [-4.18, 11.87, 37.76], [-1.69, 10.64, 37.77], [-5.19, 8.28, 36.29], [-3.64, 5.83, 36.29], [-2.3, 8.15, 36.26], [-7.1, 6.4, 36.26], [-1.8, 9.77, 36.26], [-3.37, 12.19, 36.25], [-3.77, 7.47, 35.68], [-6.81, 7.99, 35.68], [-3.05, 10.69, 35.35], [-0.27, 9.85, 35.35], [-3.98, 7.37, 33.9], [-6.76, 8.21, 33.9], [-3.26, 10.58, 33.58], [-0.22, 10.06, 33.58], [-5.24, 8.28, 33.0], [-3.66, 5.87, 33.0], [-4.72, 9.91, 32.99], [-5.11, 4.98, 32.99], [-1.84, 9.77, 32.97], [-3.38, 12.22, 32.97], [-6.77, 5.55, 31.49], [-1.4, 8.04, 31.49], [-5.32, 7.4, 31.49], [-2.83, 6.18, 31.5], [-1.15, 10.53, 30.02], [-3.89, 11.42, 30.12], [-7.71, 7.01, 29.88], [-3.08, 8.67, 30.21], [1.41, 1.97, 29.97], [-4.47, 7.73, 30.02], [0.23, 9.71, 29.33], [-2.8, 10.2, 29.53], [-4.06, 6.32, 29.08], [-5.62, 8.77, 29.06], [-0.28, 9.48, 27.59], [-2.96, 10.22, 27.78], [-4.26, 6.07, 27.31], [-5.6, 8.76, 27.27], [-1.48, 10.62, 26.82], [-3.96, 11.21, 26.7], [-5.83, 5.39, 27.13], [-5.34, 10.22, 26.22], [-2.88, 5.1, 26.93], [-4.57, 7.6, 26.55], [-6.59, 6.65, 25.41], [-2.65, 11.47, 25.63], [-0.86, 1.44, 43.34], [-0.21, 3.63, 43.65], [4.76, 6.15, 42.48], [2.28, 7.13, 42.75], [-1.95, 2.77, 41.93], [2.73, 4.24, 42.73], [-1.33, 4.3, 42.36], [1.17, 3.67, 42.54], [1.77, 8.54, 41.88], [3.1, 5.76, 42.06], [-2.79, 5.31, 41.88], [0.15, 4.68, 41.45], [1.36, 8.29, 40.18], [2.96, 5.91, 40.23], [-3.02, 5.01, 39.99], [0.07, 4.52, 39.72], [4.5, 6.0, 39.31], [1.81, 6.88, 39.25], [-0.18, 0.96, 39.42], [0.42, 5.98, 38.91], [-1.61, 4.23, 39.31], [1.16, 3.26, 39.25], [-1.34, 6.68, 37.76], [-1.15, 2.5, 37.76], [0.11, 8.53, 37.76], [2.6, 7.3, 37.77], [-0.89, 4.94, 36.29], [0.65, 2.5, 36.29], [1.99, 4.81, 36.26], [-2.81, 3.07, 36.26], [2.5, 6.44, 36.26], [0.93, 8.85, 36.25], [0.53, 4.14, 35.68], [-2.51, 4.66, 35.68], [1.24, 7.35, 35.35], [4.03, 6.51, 35.35], [0.32, 4.04, 33.9], [-2.47, 4.88, 33.9], [1.03, 7.24, 33.58], [4.08, 6.73, 33.58], [-0.94, 4.95, 33.0], [0.63, 2.54, 33.0], [-0.43, 6.57, 32.99], [-0.82, 1.64, 32.99], [2.45, 6.44, 32.97], [0.91, 8.88, 32.97], [-2.48, 2.21, 31.49], [2.9, 4.71, 31.49], [-1.03, 4.07, 31.49], [1.46, 2.84, 31.5], [3.16, 7.21, 29.94], [0.39, 8.09, 30.02], [-3.45, 3.7, 29.88], [1.29, 5.31, 30.0], [-2.88, 5.32, 29.97], [-0.16, 4.39, 30.01], [4.56, 6.33, 29.39], [1.51, 6.91, 29.41], [0.16, 2.9, 29.1], [-1.3, 5.48, 29.14], [4.1, 5.94, 27.64], [1.49, 7.19, 27.64], [-0.0, 2.7, 27.33], [-1.25, 5.59, 27.34], [3.01, 7.05, 26.8], [0.31, 8.12, 26.63], [-1.43, 1.89, 26.76], [-0.97, 7.02, 26.41], [-7.23, 8.42, 26.8], [-0.26, 4.3, 26.73], [-2.15, 3.57, 25.47], [1.2, 8.89, 25.31]], "largest_force_eV_per_A": 0.027}, "notes_on_the_results": {"warnings": ["CaAl₄O₇'s bare levels, and so the dipole, are those of its partly filled plane, and may be far from a real surface's. So may the line-up, where the crystals hardly bond."]}, "run_times": ["structure search with the learned potential PET-MAD and D3 (216 atoms): 585 s on 16 vCPUs (AMD EPYC).", "r²SCAN+rVV10 potentials and edges of a bulk crystal in our DFT code, 2 runs (8 to 24 atoms): 5 to 6 s each on 16 vCPUs (AMD EPYC).", "HSE06 band edges of a bulk crystal in our DFT code, 2 runs (8 to 24 atoms): 9 to 12 s each on 16 vCPUs (AMD EPYC).", "r²SCAN+rVV10 relaxation of a slab in our DFT code, 3 runs (72 to 216 atoms): 76 to 526 s each on 16 vCPUs (Intel Xeon).", "r²SCAN+rVV10 single point of a slab in our DFT code, 3 runs (72 to 216 atoms): 43 to 900 s each on 16 vCPUs (AMD EPYC, Intel Xeon)."]}